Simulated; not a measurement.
{"material": "Ia-3 Lu₂O₃(100) on Fm-3m TbN(100)", "family": "junctions of semiconductors and insulators", "design": {"substrate": "TbN", "film": "Lu2O3", "fit": 1}, "method": "One abrupt interface between two stoichiometric slabs in vacuum, at 0 K, with the film strained to the substrate. Indices are on the axes of each space group's standard setting. Each crystal was relaxed beforehand in r²SCAN+rVV10 in VASP. The learned potential PET-MAD ranked its faces and endings, and with D3 chose the arrangement, and but for magnetic metals and some other magnets set the film's thinning and inner displacements and each slab's far face, which DFT holds as they are. r²SCAN+rVV10 in our DFT code (PAW, 480 eV, dipole correction) relaxed up to 6 Å on each side of the interface, and the same atoms of each slab alone, for up to three pairs of endings. The values are those of the pair with the highest work of separation less the cost of its two cuts, which is the potential's less what the bare slabs gain in DFT. Band edges are those of the unstrained bulk crystals in HSE06, plus any spin–orbit shift from r²SCAN in VASP, lined up by the atoms' potentials in each slab's middle, and followed to the interface along any field there.", "check_against_measurements": {"summary": "The valence offsets were compared with published measurements on 103 pairs, whatever face was measured, and the conduction offsets on 40, many of them derived from measured gaps. They were 0.91 and 0.93 eV off (root mean square). Half of the valence offsets were within 0.38 eV, but 19 missed by over 1 eV, and the worst by 3.9 eV. Sorted afterwards, those with a face that is said to be made neutral by a partly filled plane, or with a warning of a field, did no better than predicting no change, and those with a gap of over 6 eV were about 1.2 eV off. The work and the dipole are unchecked. About a fifth of the library was added after this comparison: most of its magnets, ordered alloys and semimetals, every crystal of over 24 atoms, and those with Pr, Nd or a noble gas.", "properties": {"valence offset": {"bar": "missed, with a mean error in a change of 0.92 eV, against a bar of 0.35 and 1.76 for predicting no change", "least_change_taken_as_resolved": "0.95 eV"}, "conduction offset": {"bar": "missed, with a mean error in a change of 0.70 eV, against a bar of 0.35 and 1.42 for predicting no change", "least_change_taken_as_resolved": "0.95 eV"}}}, "warnings": ["The 4f electrons of Tb and Lu are held in the core, as for a trivalent atom, by pslibrary's PAW files with an added f projector that was set by agreement with VASP.", "Only those faces of Lu₂O₃ that have small cells were tried, so it may have one of lower energy.", "Nothing tests how far the two crystals would react in time, or whether this interface could be grown. Other faces, endings or oxygen contents can give very different values."], "caution": "Some of these results are doubtful; see the notes after them.", "substrate": {"formula": "TbN", "space_group": "Fm-3m", "face": "(100)", "cells_in_the_ending": 1, "outer_planes_before_relaxing": "TbN, TbN at 2.5 Å", "on_the_relaxed_bare_face": "each element's outermost atom lies at a depth of 0.0 Å for Tb and 0.1 Å for N", "hse06_gap_eV": 0.73, "r2scan_rvv10_gap_without_spin_orbit_coupling_eV": 0.28, "spin_orbit_coupling_included": true, "bare_ionisation_energy_eV": 3.82, "bare_electron_affinity_eV": 3.09}, "film": {"formula": "Lu2O3", "space_group": "Ia-3", "face": "(100)", "cells_in_the_ending": 1, "outer_planes_before_relaxing": "O, Lu₂ at 1.2 Å, Lu₂ at 1.6 Å, O₇ at 2.4 Å (the cut goes through a plane of O₈, and leaves it partly filled, with O)", "on_the_relaxed_bare_face": "each element's outermost atom lies at a depth of 0.0 Å for O and 1.2 Å for Lu", "note": "The lattice lengths are the unstrained crystal's, and the bare levels the strained film's.", "hse06_gap_eV": 5.72, "r2scan_rvv10_gap_without_spin_orbit_coupling_eV": 4.64, "spin_orbit_coupling_included": true, "bare_ionisation_energy_eV": 5.97, "bare_electron_affinity_eV": 0.26}, "fit": "1 cell of Lu₂O₃(100) on 9 of TbN(100), with [010] along [011], in 108.7 Å² and 322 atoms; the film is strained by +1.8% and +1.8% in the plane and −1.9% along its normal", "values": {"valence_offset_eV": -2.77, "conduction_offset_eV": 2.22, "work_of_separation_J_per_m2": 1.34, "shortest_distance_across_A": 2.12, "interface_dipole_eV": -0.61, "alignment": "straddling (type I), with the lower conduction edge in TbN and the higher valence edge in TbN"}, "standard_errors": {}, "definitions": {"valence_offset_eV": "The film's valence edge less the substrate's.", "conduction_offset_eV": "The film's conduction edge less the substrate's.", "work_of_separation_J_per_m2": "The energy to part the interface into two relaxed slabs, with the film still strained.", "shortest_distance_across_A": "The shortest distance between an atom of the substrate and one of the film.", "interface_dipole_eV": "How far joining raises the film's levels against the substrate's, from where a common vacuum level puts them."}, "search": ["the learned potential PET-MAD, with D3's dispersion, relaxed 32 placings of 2 pairs of endings, and has a work of separation of 1.36 J/m² for this one", "TbN ends, before relaxing and in one cell of its face, in TbN, TbN at 2.5 Å", "Lu₂O₃ ends, before relaxing and in one cell of its face, in O, Lu₂ at 1.2 Å, Lu₂ at 1.6 Å, O₇ at 2.4 Å (the cut goes through a plane of O₈, and leaves it partly filled, with O)", "the potential has no spin, and was given Y in place of Tb"], "other_endings": ["in the same DFT with Lu₂O₃ ending in O₂, Lu₂ at 1.2 Å, Lu₂ at 1.6 Å, O₆ at 2.4 Å (the cut goes through a plane of O₈, and leaves it partly filled, with O₂), which ranks 0.44 J/m² behind: valence offset −3.20 eV, conduction offset +1.79 eV, dipole +0.80 eV and work of separation 0.82 J/m², with a bare ionisation energy of 7.82 eV for Lu₂O₃ and O–Tb nearest across (its joined cell's furthest atom, of O, moved 0.65 Å; less sure, for states deep in a bare slab's gap)"], "bonding": "shortest distance across 2.12 Å (Lu–N, the film's atom first); contacts within 1.17 times their covalent radii and 0.7 Å of both atoms' shortest: Lu–N 3.7 per nm² at 2.12–2.33 Å, O–Tb 6.4 per nm² at 2.23–3.00 Å, Lu–Tb 0.9 per nm² at 2.94 Å", "structure": {"cell_A": [[10.427, 0.0, 0.0], [0.0, 10.427, 0.0], [0.0, 0.0, 56.0]], "symbols": "Tb N Tb N Tb N Tb N Tb N Tb N Tb N Tb N Tb N Tb N Tb N Tb N Tb N Tb N Tb N Tb N Tb N Tb N Tb N Tb N Tb N Tb N Tb N Tb N Tb N Tb N Tb N Tb N Tb N Tb N Tb N Tb N Tb N Tb N Tb N Tb N Tb N Tb N Tb N Tb N Tb N Tb N Tb N Tb N Tb N Tb N Tb N Tb N Tb N Tb N Tb N Tb N Tb N Tb N Tb N Tb N Tb N Tb N Tb N Tb N Tb N Tb N Tb N Tb N Tb N Tb N Tb N Tb N Tb N Tb N Tb N Tb N Tb N Tb N Tb N Tb N Tb N Tb N Tb N Tb N Tb N O Lu Lu Lu Lu O O O O O O O O O O O Lu Lu Lu Lu Lu Lu Lu Lu O O O O O O O O O O O O Lu Lu Lu Lu Lu Lu Lu Lu O O O O O O O O O O O O Lu Lu Lu Lu Lu Lu Lu Lu O O O O O O O O O O O O Lu Lu Lu Lu Lu Lu Lu Lu O O O O O O O O O O O O Lu Lu Lu Lu Lu Lu Lu Lu O O O O O O O O O O O O Lu Lu Lu Lu Lu Lu Lu Lu O O O O O O O O O O O O Lu Lu Lu Lu Lu Lu Lu Lu O O O O O O O O O O O Lu Lu Lu Lu O", "substrate_atoms": 162, "positions_from_the_learned_potential_A": [[10.43, 10.43, 6.84], [1.73, 1.73, 6.87], [1.74, 1.74, 9.21], [10.42, 10.43, 9.2], [3.48, 3.48, 11.66], [1.74, 1.74, 11.66], [1.74, 1.74, 14.11], [-0.0, 3.48, 14.11], [0.0, 0.0, 16.57], [1.74, 1.74, 16.57], [1.74, 1.74, 19.03], [3.48, 10.43, 19.03], [0.0, 0.0, 21.49], [1.74, 1.74, 21.49], [1.63, 1.73, 23.97], [10.41, 10.42, 23.83], [0.14, 10.23, 26.94], [1.66, 1.78, 26.31], [10.43, 3.47, 6.84], [1.73, 5.21, 6.87], [1.74, 5.21, 9.21], [10.42, 3.47, 9.2], [3.48, 6.95, 11.66], [1.74, 5.21, 11.66], [1.74, 5.21, 14.11], [-0.0, 6.95, 14.11], [-0.0, 3.48, 16.57], [1.74, 5.21, 16.57], [1.74, 5.21, 19.03], [3.48, 3.48, 19.03], [-0.0, 3.48, 21.49], [1.74, 5.21, 21.49], [1.67, 5.19, 23.92], [10.42, 3.46, 23.89], [10.36, 3.29, 26.84], [1.82, 5.25, 26.47], [10.43, 6.95, 6.84], [1.73, 8.69, 6.87], [1.74, 8.69, 9.21], [10.42, 6.95, 9.2], [3.48, 10.43, 11.66], [1.74, 8.69, 11.66], [1.74, 8.69, 14.11], [-0.0, 10.43, 14.11], [-0.0, 6.95, 16.57], [1.74, 8.69, 16.57], [1.74, 8.69, 19.03], [3.48, 6.95, 19.03], [-0.0, 6.95, 21.49], [1.74, 8.69, 21.49], [1.67, 8.73, 23.94], [0.03, 6.93, 23.93], [0.01, 6.95, 26.54], [1.78, 8.7, 26.22], [3.48, 10.43, 6.84], [5.21, 1.73, 6.87], [5.22, 1.74, 9.21], [3.47, 10.43, 9.2], [6.95, 3.48, 11.66], [5.21, 1.74, 11.66], [5.21, 1.74, 14.11], [3.48, 3.48, 14.11], [3.48, -0.0, 16.57], [5.21, 1.74, 16.57], [5.21, 1.74, 19.03], [6.95, -0.0, 19.03], [3.48, -0.0, 21.49], [5.21, 1.74, 21.49], [5.22, 1.75, 23.93], [3.49, 0.05, 24.01], [3.34, 0.13, 26.35], [5.18, 1.89, 26.44], [3.48, 3.47, 6.84], [5.21, 5.21, 6.87], [5.22, 5.21, 9.21], [3.47, 3.47, 9.2], [6.95, 6.95, 11.66], [5.21, 5.21, 11.66], [5.21, 5.21, 14.11], [3.48, 6.95, 14.11], [3.48, 3.48, 16.57], [5.21, 5.21, 16.57], [5.21, 5.21, 19.03], [6.95, 3.48, 19.03], [3.48, 3.48, 21.49], [5.21, 5.21, 21.49], [5.27, 5.24, 23.89], [3.45, 3.49, 23.93], [3.44, 3.54, 26.18], [5.22, 5.24, 26.19], [3.48, 6.95, 6.84], [5.21, 8.69, 6.87], [5.22, 8.69, 9.21], [3.47, 6.95, 9.2], [6.95, 10.43, 11.66], [5.21, 8.69, 11.66], [5.21, 8.69, 14.11], [3.48, 10.43, 14.11], [3.48, 6.95, 16.57], [5.21, 8.69, 16.57], [5.21, 8.69, 19.03], [6.95, 6.95, 19.03], [3.48, 6.95, 21.49], [5.21, 8.69, 21.49], [5.24, 8.69, 23.89], [3.48, 6.97, 23.88], [3.5, 7.0, 26.08], [5.13, 8.69, 26.39], [6.95, 10.43, 6.84], [8.68, 1.73, 6.87], [8.69, 1.74, 9.21], [6.95, 10.43, 9.2], [10.43, 3.48, 11.66], [8.69, 1.74, 11.66], [8.69, 1.74, 14.11], [6.95, 3.48, 14.11], [6.95, -0.0, 16.57], [8.69, 1.74, 16.57], [8.69, 1.74, 19.03], [10.43, -0.0, 19.03], [6.95, -0.0, 21.49], [8.69, 1.74, 21.49], [8.75, 1.7, 23.99], [6.91, 10.41, 23.97], [6.95, 10.28, 26.25], [8.59, 1.58, 26.44], [6.95, 3.47, 6.84], [8.68, 5.21, 6.87], [8.69, 5.21, 9.21], [6.95, 3.47, 9.2], [10.43, 6.95, 11.66], [8.69, 5.21, 11.66], [8.69, 5.21, 14.11], [6.95, 6.95, 14.11], [6.95, 3.48, 16.57], [8.69, 5.21, 16.57], [8.69, 5.21, 19.03], [10.43, 3.48, 19.03], [6.95, 3.48, 21.49], [8.69, 5.21, 21.49], [8.76, 5.21, 23.95], [6.97, 3.45, 23.88], [7.04, 3.59, 26.24], [8.78, 5.24, 26.27], [6.95, 6.95, 6.84], [8.68, 8.69, 6.87], [8.69, 8.69, 9.21], [6.95, 6.95, 9.2], [10.43, 10.43, 11.66], [8.69, 8.69, 11.66], [8.69, 8.69, 14.11], [6.95, 10.43, 14.11], [6.95, 6.95, 16.57], [8.69, 8.69, 16.57], [8.69, 8.69, 19.03], [10.43, 6.95, 19.03], [6.95, 6.95, 21.49], [8.69, 8.69, 21.49], [8.74, 8.65, 23.99], [6.94, 6.98, 23.93], [7.05, 6.85, 26.52], [8.68, 8.62, 26.32], [9.13, 4.89, 49.16], [10.23, 8.86, 47.96], [10.34, 3.79, 47.95], [2.68, 0.72, 47.62], [7.86, 5.7, 47.73], [0.85, 1.92, 47.3], [6.35, 4.39, 47.0], [9.51, 7.25, 47.06], [4.18, 9.84, 47.05], [8.96, 10.0, 46.96], [1.35, 4.77, 46.91], [3.54, 6.7, 46.81], [6.72, 7.17, 46.56], [3.72, 2.03, 46.45], [9.08, 4.5, 46.39], [1.38, 9.6, 46.87], [0.13, 5.96, 45.57], [5.14, 5.88, 45.86], [5.07, 0.6, 45.54], [10.34, 0.73, 45.63], [3.06, 8.36, 45.81], [7.43, 3.46, 45.47], [2.31, 3.39, 45.6], [8.05, 8.44, 45.61], [3.86, 4.42, 44.59], [6.55, 9.66, 44.62], [1.39, 7.48, 44.62], [9.06, 2.16, 44.67], [3.74, 10.11, 44.25], [1.43, 1.73, 44.34], [8.99, 6.95, 44.27], [6.68, 4.91, 44.21], [9.39, 9.8, 44.15], [4.25, 7.28, 44.17], [1.07, 4.6, 44.09], [6.24, 2.06, 44.29], [7.81, 0.7, 43.41], [2.67, 5.98, 43.42], [5.2, 3.68, 43.07], [0.01, 2.98, 43.07], [0.01, 8.21, 43.08], [5.2, 8.85, 43.06], [7.83, 5.95, 42.72], [2.6, 0.71, 42.74], [6.26, 7.3, 41.97], [1.04, 9.79, 41.97], [4.19, 2.08, 41.97], [9.4, 4.57, 41.97], [1.48, 6.94, 41.84], [3.75, 4.92, 41.84], [6.7, 10.12, 41.83], [8.96, 1.75, 41.83], [1.37, 2.18, 41.49], [9.1, 7.4, 41.49], [3.86, 9.68, 41.49], [6.56, 4.46, 41.49], [5.22, 0.72, 40.53], [0.01, 0.72, 40.53], [0.01, 5.93, 40.53], [5.22, 5.93, 40.53], [8.17, 3.34, 40.53], [2.28, 8.53, 40.53], [7.49, 8.53, 40.53], [2.95, 3.34, 40.53], [9.08, 9.68, 39.58], [1.35, 4.46, 39.58], [6.58, 2.18, 39.58], [3.88, 7.4, 39.58], [8.96, 4.93, 39.23], [6.69, 6.94, 39.23], [3.74, 1.75, 39.23], [1.49, 10.11, 39.23], [4.18, 4.57, 39.09], [9.4, 2.08, 39.09], [6.25, 9.78, 39.09], [1.05, 7.3, 39.09], [2.62, 5.93, 38.36], [7.83, 0.72, 38.37], [0.0, 8.88, 38.03], [5.23, 8.2, 38.02], [5.23, 2.98, 38.03], [0.0, 3.67, 38.02], [2.61, 0.72, 37.69], [7.83, 5.93, 37.68], [1.05, 2.08, 36.95], [6.25, 4.57, 36.95], [9.4, 7.3, 36.95], [4.18, 9.78, 36.95], [6.69, 1.73, 36.82], [8.96, 10.14, 36.82], [1.49, 4.9, 36.81], [3.75, 6.97, 36.81], [6.58, 7.4, 36.47], [3.88, 2.19, 36.47], [9.08, 4.47, 36.47], [1.35, 9.68, 36.47], [0.01, 5.93, 35.51], [5.22, 5.93, 35.51], [5.22, 0.72, 35.51], [0.01, 0.72, 35.51], [2.95, 8.55, 35.51], [7.49, 3.32, 35.51], [2.28, 3.32, 35.51], [8.16, 8.55, 35.51], [3.87, 4.47, 34.56], [6.56, 9.68, 34.56], [1.37, 7.4, 34.56], [9.09, 2.19, 34.56], [3.75, 10.14, 34.21], [1.48, 1.73, 34.21], [8.96, 6.96, 34.21], [6.7, 4.9, 34.21], [9.39, 9.78, 34.07], [4.19, 7.3, 34.07], [1.04, 4.57, 34.07], [6.26, 2.08, 34.07], [7.84, 0.73, 33.28], [2.62, 5.94, 33.31], [5.23, 3.68, 33.01], [10.41, 3.0, 33.0], [10.43, 8.24, 33.01], [5.22, 8.81, 32.98], [7.75, 6.03, 32.67], [2.52, 0.64, 32.71], [6.21, 7.3, 31.77], [0.98, 9.78, 31.79], [4.1, 2.03, 32.13], [9.32, 4.66, 31.89], [1.43, 6.98, 31.73], [3.79, 4.94, 31.76], [6.75, 10.0, 31.78], [8.98, 1.8, 31.73], [1.36, 2.16, 31.56], [9.06, 7.49, 31.4], [3.81, 9.46, 31.3], [6.56, 4.59, 31.41], [5.14, 0.68, 30.77], [0.16, 0.86, 30.31], [0.01, 5.99, 30.58], [5.23, 5.91, 30.37], [8.13, 3.44, 30.52], [2.01, 8.62, 30.2], [7.68, 8.71, 30.29], [2.9, 3.23, 30.62], [9.03, 10.09, 29.37], [1.3, 4.46, 29.85], [6.56, 2.06, 30.2], [3.59, 7.26, 29.31], [6.54, 7.26, 28.92], [3.77, 1.63, 29.43], [1.36, 10.15, 28.89], [4.08, 4.41, 29.05], [9.76, 2.47, 29.03], [6.3, 10.21, 28.85], [0.68, 7.04, 28.84], [2.34, 5.66, 28.57], [8.01, 1.34, 28.6], [5.03, 8.61, 28.52], [5.28, 2.77, 28.56], [7.29, 3.59, 28.43]], "relaxed_positions_A": [[10.43, 10.43, 6.84], [1.73, 1.73, 6.87], [1.74, 1.74, 9.21], [10.42, 10.43, 9.2], [3.48, 3.48, 11.66], [1.74, 1.74, 11.66], [1.74, 1.74, 14.11], [0.0, 3.48, 14.11], [0.0, 0.0, 16.57], [1.74, 1.74, 16.57], [1.74, 1.74, 19.03], [3.48, 10.43, 19.03], [0.0, 0.0, 21.49], [1.74, 1.74, 21.49], [1.63, 1.73, 24.0], [10.42, 10.42, 23.84], [0.14, 10.22, 26.98], [1.67, 1.78, 26.36], [10.43, 3.47, 6.84], [1.73, 5.21, 6.87], [1.74, 5.21, 9.21], [10.42, 3.47, 9.2], [3.48, 6.95, 11.66], [1.74, 5.21, 11.66], [1.74, 5.21, 14.11], [0.0, 6.95, 14.11], [0.0, 3.48, 16.57], [1.74, 5.21, 16.57], [1.74, 5.21, 19.03], [3.48, 3.48, 19.03], [0.0, 3.48, 21.49], [1.74, 5.21, 21.49], [1.66, 5.19, 23.93], [10.42, 3.46, 23.88], [10.34, 3.26, 26.97], [1.84, 5.27, 26.5], [10.43, 6.95, 6.84], [1.73, 8.69, 6.87], [1.74, 8.69, 9.21], [10.42, 6.95, 9.2], [3.48, 10.43, 11.66], [1.74, 8.69, 11.66], [1.74, 8.69, 14.11], [0.0, 10.43, 14.11], [0.0, 6.95, 16.57], [1.74, 8.69, 16.57], [1.74, 8.69, 19.03], [3.48, 6.95, 19.03], [0.0, 6.95, 21.49], [1.74, 8.69, 21.49], [1.67, 8.74, 23.96], [0.03, 6.94, 23.97], [-0.0, 6.94, 26.56], [1.82, 8.72, 26.26], [3.48, 10.43, 6.84], [5.21, 1.73, 6.87], [5.22, 1.74, 9.21], [3.47, 10.43, 9.2], [6.95, 3.48, 11.66], [5.21, 1.74, 11.66], [5.21, 1.74, 14.11], [3.48, 3.48, 14.11], [3.48, 0.0, 16.57], [5.21, 1.74, 16.57], [5.21, 1.74, 19.03], [6.95, 0.0, 19.03], [3.48, 0.0, 21.49], [5.21, 1.74, 21.49], [5.21, 1.75, 23.92], [3.49, 0.05, 24.04], [3.35, 0.14, 26.39], [5.24, 1.88, 26.49], [3.48, 3.47, 6.84], [5.21, 5.21, 6.87], [5.22, 5.21, 9.21], [3.47, 3.47, 9.2], [6.95, 6.95, 11.66], [5.21, 5.21, 11.66], [5.21, 5.21, 14.11], [3.48, 6.95, 14.11], [3.48, 3.48, 16.57], [5.21, 5.21, 16.57], [5.21, 5.21, 19.03], [6.95, 3.48, 19.03], [3.48, 3.48, 21.49], [5.21, 5.21, 21.49], [5.28, 5.23, 23.9], [3.46, 3.48, 23.97], [3.44, 3.54, 26.21], [5.23, 5.2, 26.23], [3.48, 6.95, 6.84], [5.21, 8.69, 6.87], [5.22, 8.69, 9.21], [3.47, 6.95, 9.2], [6.95, 10.43, 11.66], [5.21, 8.69, 11.66], [5.21, 8.69, 14.11], [3.48, 10.43, 14.11], [3.48, 6.95, 16.57], [5.21, 8.69, 16.57], [5.21, 8.69, 19.03], [6.95, 6.95, 19.03], [3.48, 6.95, 21.49], [5.21, 8.69, 21.49], [5.23, 8.69, 23.89], [3.49, 6.96, 23.91], [3.5, 7.0, 26.1], [5.17, 8.67, 26.4], [6.95, 10.43, 6.84], [8.68, 1.73, 6.87], [8.69, 1.74, 9.21], [6.95, 10.43, 9.2], [10.43, 3.48, 11.66], [8.69, 1.74, 11.66], [8.69, 1.74, 14.11], [6.95, 3.48, 14.11], [6.95, 0.0, 16.57], [8.69, 1.74, 16.57], [8.69, 1.74, 19.03], [10.43, 0.0, 19.03], [6.95, 0.0, 21.49], [8.69, 1.74, 21.49], [8.77, 1.71, 23.99], [6.92, 10.41, 23.99], [6.95, 10.31, 26.23], [8.62, 1.59, 26.48], [6.95, 3.47, 6.84], [8.68, 5.21, 6.87], [8.69, 5.21, 9.21], [6.95, 3.47, 9.2], [10.43, 6.95, 11.66], [8.69, 5.21, 11.66], [8.69, 5.21, 14.11], [6.95, 6.95, 14.11], [6.95, 3.48, 16.57], [8.69, 5.21, 16.57], [8.69, 5.21, 19.03], [10.43, 3.48, 19.03], [6.95, 3.48, 21.49], [8.69, 5.21, 21.49], [8.76, 5.2, 23.97], [6.98, 3.46, 23.9], [7.05, 3.56, 26.26], [8.79, 5.25, 26.32], [6.95, 6.95, 6.84], [8.68, 8.69, 6.87], [8.69, 8.69, 9.21], [6.95, 6.95, 9.2], [10.43, 10.43, 11.66], [8.69, 8.69, 11.66], [8.69, 8.69, 14.11], [6.95, 10.43, 14.11], [6.95, 6.95, 16.57], [8.69, 8.69, 16.57], [8.69, 8.69, 19.03], [10.43, 6.95, 19.03], [6.95, 6.95, 21.49], [8.69, 8.69, 21.49], [8.75, 8.65, 24.0], [6.95, 6.97, 23.96], [7.05, 6.85, 26.54], [8.7, 8.63, 26.36], [9.07, 4.9, 49.14], [10.18, 8.87, 47.95], [10.29, 3.79, 47.93], [2.63, 0.73, 47.6], [7.8, 5.71, 47.71], [0.8, 1.92, 47.28], [6.3, 4.4, 46.98], [9.46, 7.25, 47.04], [4.12, 9.85, 47.03], [8.9, 10.01, 46.94], [1.29, 4.78, 46.89], [3.48, 6.7, 46.79], [6.67, 7.18, 46.54], [3.66, 2.04, 46.43], [9.02, 4.51, 46.37], [1.32, 9.61, 46.85], [0.08, 5.97, 45.55], [5.09, 5.88, 45.84], [5.01, 0.61, 45.53], [10.29, 0.74, 45.61], [3.01, 8.37, 45.79], [7.38, 3.47, 45.45], [2.25, 3.4, 45.59], [8.0, 8.45, 45.59], [3.81, 4.42, 44.57], [6.5, 9.67, 44.6], [1.33, 7.48, 44.6], [9.0, 2.17, 44.65], [3.69, 10.12, 44.24], [1.38, 1.73, 44.32], [8.93, 6.96, 44.25], [6.63, 4.92, 44.19], [9.34, 9.81, 44.13], [4.2, 7.29, 44.15], [1.02, 4.6, 44.08], [6.18, 2.06, 44.27], [7.76, 0.71, 43.39], [2.62, 5.98, 43.4], [5.15, 3.69, 43.05], [-0.04, 2.99, 43.05], [-0.04, 8.22, 43.06], [5.15, 8.86, 43.05], [7.78, 5.95, 42.7], [2.55, 0.72, 42.72], [6.21, 7.3, 41.96], [0.98, 9.79, 41.95], [4.14, 2.09, 41.95], [9.34, 4.58, 41.96], [1.43, 6.95, 41.82], [3.7, 4.93, 41.82], [6.65, 10.13, 41.81], [8.91, 1.76, 41.82], [1.32, 2.19, 41.47], [9.04, 7.41, 41.47], [3.81, 9.69, 41.47], [6.51, 4.47, 41.47], [5.17, 0.73, 40.52], [-0.04, 0.73, 40.51], [-0.04, 5.94, 40.52], [5.17, 5.94, 40.52], [8.11, 3.34, 40.51], [2.23, 8.54, 40.51], [7.44, 8.54, 40.51], [2.9, 3.34, 40.52], [9.03, 9.69, 39.56], [1.3, 4.47, 39.56], [6.53, 2.19, 39.56], [3.83, 7.41, 39.56], [8.91, 4.93, 39.21], [6.64, 6.95, 39.21], [3.69, 1.76, 39.21], [1.43, 10.12, 39.21], [4.13, 4.58, 39.07], [9.35, 2.09, 39.08], [6.2, 9.79, 39.08], [0.99, 7.3, 39.07], [2.56, 5.94, 38.34], [7.78, 0.73, 38.35], [-0.05, 8.89, 38.01], [5.17, 8.2, 38.0], [5.17, 2.99, 38.01], [-0.05, 3.68, 38.0], [2.56, 0.73, 37.67], [7.78, 5.94, 37.66], [1.0, 2.09, 36.94], [6.2, 4.58, 36.93], [9.35, 7.31, 36.93], [4.13, 9.79, 36.94], [6.64, 1.74, 36.8], [8.91, 10.14, 36.8], [1.43, 4.91, 36.79], [3.69, 6.97, 36.8], [6.53, 7.4, 36.45], [3.83, 2.2, 36.45], [9.03, 4.48, 36.45], [1.3, 9.68, 36.45], [-0.04, 5.94, 35.49], [5.17, 5.94, 35.49], [5.17, 0.73, 35.5], [-0.04, 0.73, 35.49], [2.9, 8.56, 35.49], [7.44, 3.32, 35.49], [2.23, 3.33, 35.49], [8.11, 8.56, 35.49], [3.81, 4.48, 34.54], [6.51, 9.68, 34.54], [1.31, 7.41, 34.54], [9.04, 2.19, 34.54], [3.7, 10.15, 34.19], [1.43, 1.74, 34.19], [8.9, 6.97, 34.19], [6.65, 4.91, 34.19], [9.34, 9.79, 34.05], [4.14, 7.31, 34.05], [0.98, 4.58, 34.06], [6.21, 2.09, 34.05], [7.78, 0.74, 33.28], [2.57, 5.95, 33.32], [5.18, 3.7, 32.99], [10.37, 2.99, 32.98], [10.37, 8.23, 33.0], [5.17, 8.84, 32.97], [7.72, 6.02, 32.64], [2.49, 0.66, 32.69], [6.17, 7.31, 31.82], [0.95, 9.77, 31.84], [4.06, 2.05, 32.11], [9.28, 4.65, 31.87], [1.38, 6.98, 31.76], [3.74, 4.95, 31.79], [6.67, 10.02, 31.81], [8.94, 1.8, 31.78], [1.32, 2.16, 31.55], [9.01, 7.48, 31.42], [3.76, 9.52, 31.36], [6.51, 4.6, 31.41], [5.09, 0.69, 30.72], [0.08, 0.82, 30.37], [-0.01, 6.01, 30.6], [5.17, 5.96, 30.42], [8.1, 3.41, 30.52], [1.98, 8.61, 30.25], [7.58, 8.7, 30.35], [2.86, 3.25, 30.62], [8.94, 10.08, 29.51], [1.26, 4.47, 29.83], [6.54, 2.05, 30.22], [3.58, 7.29, 29.41], [6.49, 7.25, 29.0], [3.78, 1.72, 29.42], [1.31, 10.15, 28.99], [4.07, 4.48, 29.13], [9.68, 2.37, 29.1], [6.23, 10.15, 28.98], [0.72, 7.09, 28.93], [2.33, 5.7, 28.61], [7.93, 1.27, 28.63], [5.01, 8.58, 28.52], [5.29, 2.88, 28.59], [7.32, 3.56, 28.48]], "largest_force_eV_per_A": 0.068}, "notes_on_the_results": {"known_limit": "Where our DFT code holds a lanthanide's 4f shell in the core, it uses pslibrary's PAW files with an added f projector. That projector was set by agreement with VASP, so a repeat in VASP isn't wholly independent. ", "warnings": ["Alone, the slab of Lu₂O₃ has states deep in its gap, as a face that isn't fully reconstructed does. Its bare levels, the dipole and the work may therefore be far from a real surface's, and so may the line-up where the crystals hardly bond.", "The joined cell has rearranged, moving an atom of O in Lu₂O₃ by 2.6 Å, and another search could end elsewhere."]}, "run_times": ["structure search with the learned potential PET-MAD and D3 (322 atoms): 736 s on 16 vCPUs (AMD EPYC).", "r²SCAN+rVV10 potentials and edges of a bulk crystal in our DFT code (2 atoms): 4 s on 16 vCPUs (AMD EPYC).", "HSE06 band edges of a bulk crystal in our DFT code (2 atoms): 8 s on 16 vCPUs (AMD EPYC).", "r²SCAN+rVV10 potentials and edges of a bulk crystal in our DFT code (40 atoms): 13 s on 16 vCPUs (AMD EPYC).", "HSE06 band edges of a bulk crystal in our DFT code (40 atoms): 102 s on 60 vCPUs (AMD EPYC).", "r²SCAN+rVV10 relaxation of a slab in our DFT code, 6 runs (160 to 322 atoms): 889 to 24,373 s each on 16 vCPUs (Intel Xeon).", "r²SCAN+rVV10 single point of a slab in our DFT code, 4 runs (160 to 322 atoms): 349 to 5,997 s each on 16 vCPUs (AMD EPYC, Intel Xeon).", "r²SCAN+rVV10 relaxation of a slab in our DFT code (162 atoms): 323 s on 16 vCPUs (Intel Xeon).", "r²SCAN+rVV10 single point of a slab in our DFT code (162 atoms): 96 s on 16 vCPUs (Intel Xeon)."]}